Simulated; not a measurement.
{"reaction": "Ta(N(CH3)2)5 + HCOOH → Ta(N(CH3)2)4(HCOO) + HN(CH3)2", "what": "Protolysis in the gas: the HCOO of HCOOH takes the place of N(CH3)2 on Ta, and that leaves with its H.", "abbreviations": {"HCOO": "formate"}, "about": "One reaction of two uncharged molecules in the gas. The first is a precursor for atomic layer or chemical vapour deposition, a fragment of one or the product of its earlier exchanges, and the other a co-reactant, etchant, by-product or radical that it may meet. Such reactions run where doses overlap, and are only analogues of those on a surface. The reaction was listed by rule, so the same pair may react faster in another way, and its molecules may never have been made. Each is taken as a monomer, though some, such as BH3 and many of Al's, dimerise. Formulas show which atoms are joined, and no multiple bonds.", "method": {"program": "PySCF 2.15.1, in Gaussian basis sets with density fitting. Elements beyond Kr have scalar-relativistic core potentials, and lighter ones no relativity.", "search": "The learned potential OrbMol-v2 searched each molecule's shapes, conformers and spins. It sought the path from random guesses with the bonds half made, and by drawing the free molecules together, and followed each saddle down on both sides. Isomers of one complex are taken to interconvert freely.", "structures": "The lowest few forms of each molecule and the lowest path's saddles were relaxed in ωB97X-D3(BJ), in def2-TZVP with def2-SVP on C and H. So were that path's intermediates, and the reactants' complex and the deepest one where the potential binds them by over 34 kJ/mol, in one whole spin. That functional also gave the harmonic vibrations (by finite differences), the dipoles, the Mayer bond orders and the Hirshfeld charges, whose free atoms are spherical, spin-restricted Hartree–Fock ones.", "energies": "Single points on those structures in def2-TZVPD, with no counterpoise correction. ωB97M-V is the main method, and each molecule has the spin that is lowest in it. Open shells are unrestricted, and so is a singlet saddle, pair's complex or molecule with a partly filled d shell, where ωB97X-D3(BJ) finds that lower. Those states were tested for stability only in that functional, from which the others start. The d⁰ molecules of Cr, Ru and Os were tested too, unless a doubt says otherwise, but are taken as open shells only where all four functionals prefer that by 8 kJ/mol or more, since exact exchange favours it. Other singlet molecules are restricted and untested. r²SCAN has no exact exchange, and usually puts barriers too low. Spin–orbit coupling is left out, but for the levels of free O, OH and halogen atoms, which are from separate first-order PBE0 runs in our DFT code.", "thermal_terms": "Ideal gases at 1 bar, of rigid rotors with unscaled harmonic vibrations, each in one conformer. The entropy of modes under about 100 cm⁻¹ is damped by Grimme's formula. All the methods share these terms.", "rates": "Transition-state theory from the free reactants over each saddle, with Eckart's tunnelling. That is in series with their meeting, as hard spheres 5 Å across, and with the products' parting, by detailed balance with such a meeting (or for a single product, with its falling apart at kT/h). They're forward rates, in the limit of high pressure, with any complex in a steady state. An error of 10 kJ/mol changes one eightfold at 300 °C. The shared entropies' error can be tenfold too, and isn't in the spread."}, "known_errors": ["Against measurements on small molecules, ωB97M-V missed three of our five marks. Its reaction enthalpies are off by 7 kJ/mol on average (8%) in 27 cases with no transition metal, which passed, and by 20 (24%) in 14 with one, which missed. Its 16 rates of abstraction are off threefold on average, which passed. Its 12 other rates are off twentyfold, and their changes between like cases by 106%, which missed. The worst are its only two of transition metals: Ti(NMe2)4 with NH3 is ten million times too slow, for no known reason, and Fe(CO)4 with H2, which changes spin, 20,000 times too fast. Its 20 activation energies are off by 7 kJ/mol (42%), which missed. In that order CCSD(T), which lacks that Ti case, is off by 6%, 16%, elevenfold, eightfold and 21%. Four more cases have no calculated rate. Nearly all the rates are of silanes and germanes, and none is of Mo, W, Ru, Rh or Ir, nor of an exchange between centres, a silylation, an addition to an oxo or a transfer of O.", "In 47 random cases with a rate, most of them small, a separate search from other random starts gave one over ten times higher in 1 (2%), by 300,000 times, and over ten times lower in 2.", "DFT refines only the potential's lowest saddle for a stage, unless that fails. "], "molecules": {"Ta(N(CH3)2)5": {"spin": "singlet", "reacting_bonds": ["Ta–N 2.02 Å, order 1.10"], "charges_e": ["Ta +0.73"], "dipole_D": 0.64, "symmetry_number": 2}, "HCOOH": {"spin": "singlet", "reacting_bonds": ["H–O 0.97 Å, order 0.95"], "dipole_D": 1.52, "symmetry_number": 1}, "Ta(N(CH3)2)4(HCOO)": {"spin": "singlet", "reacting_bonds": ["Ta–O 2.21 Å, order 0.52; summed over that group's 2 donor atoms, 0.93"], "charges_e": ["Ta +0.72"], "dipole_D": 1.39, "symmetry_number": 1}, "HN(CH3)2": {"spin": "singlet", "reacting_bonds": ["H–N 1.01 Å, order 0.98"], "dipole_D": 1.07, "symmetry_number": 1}}, "reaction_enthalpy_at_298_K_kJ_mol": {"ωB97M-V": -100.4, "PW6B95-D3(BJ)": -96.5, "PBE0-D3(BJ)": -92.0, "r²SCAN-D4": -103.9, "range": "11.9 kJ/mol, 12% of their mean size", "signs": "agree"}, "of_which_zero_point_kJ_mol": 3.4, "reaction_entropy_at_298_K_J_mol_K": 9.8, "ωB97M-V_reaction_free_energy_at_1_bar_kJ_mol": {"100 °C": -104.0, "200 °C": -104.8, "300 °C": -105.6, "400 °C": -106.4}, "paths": [{"whole_spin": "singlet", "tries": 100, "path": "The lowest found. A lower one may exist.", "stages": [{"no_barrier": "On the potential the free reactants can fall together into the products' complex with no barrier. ωB97X-D3(BJ) single points at 25 places on that approach, from +7 to -157 kJ/mol over those molecules in their lowest spins, show none over 4 kJ/mol, though one between two of them wouldn't show, and that functional and basis tend to bind more than ωB97M-V does."}], "lowest_complexes_found": [{"what": "the products' complex", "enthalpy_over_the_free_reactants_at_298_K_kJ_mol": {"ωB97M-V": -144.6, "PW6B95-D3(BJ)": -139.4, "PBE0-D3(BJ)": -132.4, "r²SCAN-D4": -140.6, "range": "12.2 kJ/mol, 9% of their mean size", "signs": "agree"}, "entropy_at_298_K_J_mol_K": -189.2, "parting": ["Ta–N 2.44 Å, order 0.34", "H–O 1.87 Å, order 0.11"], "forming": ["Ta–O 2.10 Å, order 0.60; summed over that group's 2 donor atoms, 0.63", "H–N 1.03 Å, order 0.90"], "charge_on_the_first_reactants_atoms_e": 0.19}, {"what": "the reactants' complex", "enthalpy_over_the_free_reactants_at_298_K_kJ_mol": {"ωB97M-V": -37.6, "PW6B95-D3(BJ)": -34.6, "PBE0-D3(BJ)": -38.6, "r²SCAN-D4": -42.9, "range": "8.3 kJ/mol, 22% of their mean size", "signs": "agree"}, "entropy_at_298_K_J_mol_K": -172.2, "parting": ["Ta–N 2.16 Å, order 0.69", "H–O 1.04 Å, order 0.77"], "forming": ["Ta–O 3.56 Å, order 0.07; summed over that group's 2 donor atoms, 0.09", "H–N 1.63 Å, order 0.18"], "charge_on_the_first_reactants_atoms_e": 0.11}]}], "rates": {"no_saddle": "The methods enter only by the reaction's free energy, so their agreement says nothing of the rate's error.", "°C": [100, 200, 300, 400], "log10_rate_constant_cm3_per_molecule_and_s": {"hard spheres": [-9.5, -9.4, -9.4, -9.3]}, "ωB97M-V_log10_chance_per_collision": [0.0, 0.0, 0.0, 0.0], "ωB97M-V_limited_at_300_°C_by": "the reactants' meeting, so this is only a ceiling, and the need to line up can make the real rate far lower"}, "run_times": ["search over shapes, conformers and spins, with the learned potential OrbMol-v2, 2 runs (41 to 46 atoms): 223 to 305 s each on 16 vCPUs (AMD EPYC, Intel Xeon).", "ωB97X-D3(BJ) relaxations and vibrations, and single points in four functionals, in PySCF, 2 runs (41 to 46 atoms): 7,169 to 8,512 s each on 32 vCPUs (AMD EPYC).", "search over shapes, conformers and spins, with the learned potential OrbMol-v2, 2 runs (5 to 10 atoms): 21 to 25 s each on 4 vCPUs (AMD EPYC).", "ωB97X-D3(BJ) relaxations and vibrations, and single points in four functionals, in PySCF, 2 runs (5 to 10 atoms): 63 to 95 s each on 4 vCPUs (AMD EPYC).", "search for a reaction's path, with the learned potential OrbMol-v2 (51 atoms): 4,947 s on 16 vCPUs (AMD EPYC).", "ωB97X-D3(BJ) single points along a path, in PySCF (51 atoms): 2,954 s on 32 vCPUs (AMD EPYC).", "ωB97X-D3(BJ) relaxation of a complex, its vibrations, and single points in four functionals, in PySCF, 2 runs (51 atoms): 16,505 to 22,433 s each on 32 vCPUs (AMD EPYC)."]}